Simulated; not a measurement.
{"material": "I4/mmm TiH₂(101) on Immm Sr₂PdO₃(001)", "family": "metals on semiconductors and insulators", "design": {"substrate": "Sr2PdO3", "film": "TiH2", "fit": 1}, "method": "One abrupt interface between two stoichiometric slabs in vacuum, at 0 K, with the film strained to the substrate. Indices are on the axes of each space group's standard setting. Each crystal was relaxed beforehand in r²SCAN+rVV10 in VASP. The learned potential PET-MAD ranked its faces and endings, and with D3 chose the arrangement, and but for magnetic metals and some other magnets set the film's thinning and inner displacements and each slab's far face, which DFT holds as they are. r²SCAN+rVV10 in our DFT code (PAW, 480 eV, dipole correction) relaxed up to 6 Å on each side of the interface, and the same atoms of each slab alone, for up to three pairs of endings. The values are those of the pair with the highest work of separation less the cost of its two cuts, which is the potential's less what the bare slabs gain in DFT. Band edges are those of the unstrained bulk crystals in HSE06, plus any spin–orbit shift from r²SCAN in VASP, lined up by the atoms' potentials in each slab's middle, and followed to the interface along any field there.", "check_against_measurements": {"summary": "The barriers were compared with published measurements on 249 pairs, whatever face was measured and with a pair's two barriers related by its measured gap, and were 0.45 eV off for electrons and 0.53 for holes (root mean square), with the largest misses on wide gaps. Their differences between two substrates under one metal beat predicting none, though for electrons only narrowly without the gaps of over 5 eV, but those between two metals on one substrate didn't: they were 0.44 eV off against 0.38, though 70% of those measured at 0.2 eV or more had the right sign. The works were compared with those of 62 pairs, mostly from liquid drops on ceramics or glass and then raised by 28% (the median by which the solid metals' calculated surface energies exceed their liquids' measured surface tensions), and were 0.76 J/m² too high on average, most of all on nitrides, SiC and diamond, and their differences were worse than predicting none (1.04 against 0.54 J/m²). The dipole is unchecked. Where two metals' barriers were calculated to differ by 0.65 eV or more, the measured difference was typically a third of that, so a ranking of metals is the calculation's, and may not hold in real contacts. The 25 electron barriers that were calculated at 0.6 eV or less, with 1.5 eV or more for holes, were 0.5 eV too low on average. About a fifth of the library was added after this comparison: most of its magnets, ordered alloys and semimetals, every crystal of over 24 atoms, and those with Pr, Nd or a noble gas. Eleven electron barriers with those metals, seven of them Cr's, were then 0.77 eV off, or 0.43 without Cr on BN, which was 2.2 eV too low. Three more were stopped unfinished.", "properties": {"electron barrier": {"bar": "missed, with an error in a change of substrate of 0.63 eV, against a bar of 0.40 and 1.31 for predicting no change", "least_change_taken_as_resolved": "0.65 eV"}, "hole barrier": {"bar": "missed, with an error in a change of substrate of 0.80 eV, against a bar of 0.40 and 1.71 for predicting no change", "least_change_taken_as_resolved": "0.8 eV"}}, "failed": {"a barrier's change between two metals on one substrate": "an error of 0.44 eV, against a bar of 0.40 and 0.38 for predicting no change", "work of separation": "an error in a change of 1.04 J/m², against a bar of 0.45 and 0.54 for predicting no change"}}, "known_limit": "Against measurements of liquid metals on crystals with a gap, this method's works of separation did worse than predicting no change. They are those of ideal, clean faces, and can be many times the measured ones, above all on diamond, SiC and nitrides. Our DFT code often warns that a k-mesh, which is shifted off Γ, lacks the crystal's symmetry. For 107 bulk crystals with that warning, the HSE06 gaps were within 0.1 eV of VASP's. Its effect on the slabs is untested.", "warnings": ["Nothing tests how far the two crystals would react in time, or whether this interface could be grown. Other faces, endings or oxygen contents can give very different values."], "caution": "Some of these results are doubtful; see the notes after them.", "substrate": {"formula": "Sr2PdO3", "space_group": "Immm", "lattice_lengths_A": [3.518, 3.992, 12.779], "face": "(001)", "cells_in_the_ending": 1, "outer_planes_before_relaxing": "SrO, PdO at 2.0 Å", "on_the_relaxed_bare_face": "each element's outermost atom lies at a depth of 0.0 Å for O, 0.2 Å for Sr and 2.0 Å for Pd", "hse06_gap_eV": 2.03, "r2scan_rvv10_gap_without_spin_orbit_coupling_eV": 0.57, "spin_orbit_coupling_included": true, "bare_ionisation_energy_eV": 3.9, "bare_electron_affinity_eV": 1.87}, "film": {"formula": "TiH2", "space_group": "I4/mmm", "lattice_lengths_A": [3.194, 3.194, 4.168], "face": "(101)", "cells_in_the_ending": 1, "outer_planes_before_relaxing": "H, Ti at 0.6 Å, H at 1.3 Å, H at 2.5 Å", "on_the_relaxed_bare_face": "each element's outermost atom lies at a depth of 0.0 Å for H and 0.9 Å for Ti", "note": "The lattice lengths are the unstrained crystal's, and the bare levels the strained film's.", "bare_work_function_eV": 4.27}, "fit": "7 cells of TiH₂(101) on 4 of Sr₂PdO₃(001), with [31-3] along [010], in 56.2 Å² and 180 atoms; the film is strained by −0.4% and −3.9% in the plane and +2.2% along its normal", "values": {"electron_barrier_eV": 0.43, "hole_barrier_eV": 1.6, "work_of_separation_J_per_m2": 1.12, "shortest_distance_across_A": 1.86, "interface_dipole_eV": 1.97}, "standard_errors": {"electron_barrier_eV": 0.2, "hole_barrier_eV": 0.2, "interface_dipole_eV": 0.2}, "definitions": {"electron_barrier_eV": "The substrate's conduction edge less the Fermi level.", "hole_barrier_eV": "The Fermi level less the substrate's valence edge.", "work_of_separation_J_per_m2": "The energy to part the interface into two relaxed slabs, with the film still strained.", "shortest_distance_across_A": "The shortest distance between an atom of the substrate and one of the film.", "interface_dipole_eV": "How far joining raises the film's levels against the substrate's, from where a common vacuum level puts them.", "standard_errors": "Rough allowances for tied endings, a field in a slab, charge in r²SCAN's bands or a semimetal's gap on the k-mesh. They aren't statistical, and leave out the method's own error."}, "search": ["the learned potential PET-MAD, with D3's dispersion, relaxed 32 placings, and has a work of separation of 1.25 J/m² for this one", "Sr₂PdO₃ ends, before relaxing and in one cell of its face, in SrO, PdO at 2.0 Å", "TiH₂ ends, before relaxing and in one cell of its face, in H, Ti at 0.6 Å, H at 1.3 Å, H at 2.5 Å"], "other_endings": [], "bonding": "shortest distance across 1.86 Å (Ti–O, the film's atom first); contacts within 1.17 times their covalent radii and 0.7 Å of both atoms' shortest: Ti–O 5.3 per nm² at 1.86 Å, H–Sr 7.1 per nm² at 2.41–2.58 Å, Ti–Sr 1.8 per nm² at 3.22 Å", "structure": {"cell_A": [[0.0, 7.985, 0.0], [-7.037, -3.992, 0.0], [0.0, 0.0, 48.0]], "symbols": "O Sr Pd O Sr O O Sr Pd O Sr O O Sr Pd O Sr O O Sr Pd O Sr O O Sr Pd O Sr O O Sr Pd O Sr O O Sr Pd O Sr O O Sr Pd O Sr O O Sr Pd O Sr O O Sr Pd O Sr O O Sr Pd O Sr O O Sr Pd O Sr O O Sr Pd O Sr O O Sr Pd O Sr O O Sr Pd O Sr O O Sr Pd O Sr O H Ti H H Ti H H Ti H H Ti H H Ti H H Ti H H Ti H H Ti H H Ti H H Ti H H Ti H H Ti H H Ti H H Ti H H Ti H H Ti H H Ti H H Ti H H Ti H H Ti H H Ti H H Ti H H Ti H H Ti H H Ti H H Ti H H Ti H H Ti H", "substrate_atoms": 96, "positions_from_the_learned_potential_A": [[-1.76, 2.0, 6.76], [-0.0, 7.98, 6.9], [-1.76, 1.99, 8.8], [-1.77, 3.99, 8.72], [-3.52, 3.99, 10.67], [-1.76, 1.99, 10.85], [-3.52, 3.99, 13.13], [-1.76, 2.0, 13.3], [-3.52, 3.99, 15.18], [-3.52, 2.0, 15.18], [-1.76, 2.0, 17.06], [-3.52, 3.99, 17.23], [-1.76, 2.0, 19.52], [-0.0, 0.0, 19.69], [-1.76, 2.0, 21.57], [-1.76, 3.99, 21.57], [-3.52, 3.99, 23.45], [-1.76, 2.0, 23.62], [-3.51, 0.06, 25.97], [-1.78, 2.01, 26.07], [-3.41, 0.0, 28.03], [-3.49, 2.0, 28.26], [-1.68, 2.12, 29.85], [-7.0, -3.96, 30.27], [-1.76, 5.99, 6.76], [-0.0, 3.99, 6.9], [-1.76, 5.99, 8.8], [-1.77, -0.0, 8.72], [-3.52, -0.0, 10.67], [-1.76, 5.99, 10.85], [-3.52, -0.0, 13.13], [-1.76, 5.99, 13.3], [-3.52, -0.0, 15.18], [-3.52, 5.99, 15.18], [-1.76, 5.99, 17.06], [-3.52, -0.0, 17.23], [-1.76, 5.99, 19.52], [-0.0, 3.99, 19.69], [-1.76, 5.99, 21.57], [-1.76, -0.0, 21.57], [-3.52, -0.0, 23.45], [-1.76, 5.99, 23.62], [-3.53, 3.94, 25.97], [-1.74, 5.98, 26.03], [-3.6, 3.99, 28.03], [-3.51, 5.99, 27.88], [-1.7, 5.87, 29.65], [-7.02, 0.01, 29.92], [-5.28, -2.0, 6.76], [-3.52, 3.99, 6.9], [-5.28, -2.0, 8.8], [-5.28, -0.0, 8.72], [-0.0, 3.99, 10.67], [-5.28, -2.0, 10.85], [-7.04, -0.0, 13.13], [-5.28, -2.0, 13.3], [-7.04, -0.0, 15.18], [-7.04, -2.0, 15.18], [-5.28, -2.0, 17.06], [-7.04, -0.0, 17.23], [-5.28, -2.0, 19.52], [-3.52, 3.99, 19.69], [-5.28, -2.0, 21.57], [-5.28, -0.0, 21.57], [-7.04, -0.0, 23.45], [-5.28, -2.0, 23.62], [-0.0, -0.0, 25.95], [-5.29, -1.99, 26.04], [-0.0, -0.0, 27.99], [-0.1, 1.99, 27.99], [-5.31, -1.88, 29.65], [-3.72, 4.25, 30.34], [-5.28, 2.0, 6.76], [-3.52, -0.0, 6.9], [-5.28, 1.99, 8.8], [-5.28, 3.99, 8.72], [-0.0, -0.0, 10.67], [-5.28, 1.99, 10.85], [-7.04, 3.99, 13.13], [-5.28, 2.0, 13.3], [-7.04, 3.99, 15.18], [-7.04, 2.0, 15.18], [-5.28, 2.0, 17.06], [-7.04, 3.99, 17.23], [-5.28, 2.0, 19.52], [-3.52, 0.0, 19.69], [-5.28, 2.0, 21.57], [-5.28, 3.99, 21.57], [-7.04, 3.99, 23.45], [-5.28, 2.0, 23.62], [-0.0, 4.0, 25.86], [-5.25, 1.99, 26.07], [-0.01, 4.0, 27.88], [-6.87, 2.01, 28.0], [-5.31, 1.87, 29.86], [-3.27, -0.24, 30.32], [-6.57, 2.2, 41.24], [-6.91, 3.91, 40.44], [-6.25, 0.5, 39.81], [-6.92, 3.95, 38.59], [-6.26, 0.55, 37.89], [-6.61, 2.27, 37.22], [-6.24, 0.59, 36.0], [-6.66, 2.33, 35.33], [-6.99, 3.99, 34.54], [-6.7, 2.41, 33.4], [-4.98, 1.73, 33.06], [-6.24, 0.64, 32.19], [-5.57, -2.94, 41.24], [-5.91, -1.22, 40.44], [-5.25, 3.36, 39.81], [-5.92, -1.18, 38.59], [-5.26, 3.4, 37.89], [-5.6, -2.86, 37.22], [-5.29, 3.43, 36.0], [-5.64, -2.89, 35.22], [-5.94, -1.14, 34.71], [-5.63, -2.99, 33.17], [-3.87, 4.46, 32.21], [-5.28, 3.15, 31.97], [-0.54, 3.34, 41.24], [-0.88, 5.05, 40.44], [-0.22, 1.64, 39.81], [-0.89, 5.09, 38.59], [-0.23, 1.69, 37.89], [-0.57, 3.42, 37.22], [-0.25, 1.67, 35.98], [-0.56, 3.44, 35.41], [-0.95, 5.15, 34.69], [-0.58, 3.43, 33.55], [-5.98, -1.14, 32.89], [-0.36, 1.89, 32.04], [-2.55, 5.62, 41.24], [-2.89, -0.65, 40.44], [-2.23, 3.93, 39.81], [-2.9, -0.61, 38.59], [-2.24, 3.97, 37.89], [-2.58, 5.7, 37.22], [-2.24, 4.04, 35.99], [-2.65, 5.71, 35.22], [-2.95, -0.57, 34.53], [-2.72, 5.73, 33.18], [-0.93, 5.13, 32.87], [-2.05, 3.84, 32.04], [-1.55, 0.48, 41.24], [-1.89, 2.2, 40.44], [-1.23, 6.78, 39.81], [-1.9, 2.24, 38.59], [-1.24, 6.82, 37.89], [-1.58, 0.56, 37.22], [-1.3, 6.81, 35.98], [-1.6, 0.52, 35.27], [-1.93, 2.3, 34.82], [-1.62, 0.43, 33.22], [-7.01, 3.99, 32.16], [-1.33, 6.67, 31.9], [-3.56, 2.77, 41.24], [-3.9, 4.48, 40.44], [-3.24, 1.07, 39.81], [-3.91, 4.52, 38.59], [-3.25, 1.12, 37.89], [-3.59, 2.84, 37.22], [-3.24, 1.15, 35.99], [-3.61, 2.93, 35.37], [-3.97, 4.57, 34.52], [-3.63, 2.97, 33.47], [-1.95, 2.26, 33.03], [-3.37, 1.46, 32.06], [-4.56, -0.09, 41.24], [-4.9, 1.63, 40.44], [-4.24, -1.78, 39.81], [-4.91, 1.67, 38.59], [-4.25, -1.73, 37.89], [-4.59, -0.01, 37.22], [-4.29, -1.77, 35.98], [-4.55, -0.03, 35.35], [-4.95, 1.73, 34.84], [-4.54, -0.04, 33.42], [-3.07, -0.45, 32.19], [-4.49, -1.72, 31.93]], "relaxed_positions_A": [[-1.76, 2.0, 6.76], [-0.0, 7.98, 6.9], [-1.76, 1.99, 8.8], [-1.77, 3.99, 8.72], [-3.52, 3.99, 10.67], [-1.76, 1.99, 10.85], [-3.52, 3.99, 13.13], [-1.76, 2.0, 13.3], [-3.52, 3.99, 15.18], [-3.52, 2.0, 15.18], [-1.76, 2.0, 17.06], [-3.52, 3.99, 17.23], [-1.76, 2.0, 19.52], [0.0, 0.0, 19.69], [-1.76, 2.0, 21.57], [-1.76, 3.99, 21.57], [-3.52, 3.99, 23.45], [-1.76, 2.0, 23.62], [-3.51, 0.05, 25.92], [-1.79, 2.01, 26.09], [-3.42, -0.0, 28.02], [-3.51, 1.99, 28.23], [-1.7, 2.09, 29.85], [-6.99, -3.94, 30.28], [-1.76, 5.99, 6.76], [-0.0, 3.99, 6.9], [-1.76, 5.99, 8.8], [-1.77, -0.0, 8.72], [-3.52, -0.0, 10.67], [-1.76, 5.99, 10.85], [-3.52, 0.0, 13.13], [-1.76, 5.99, 13.3], [-3.52, 0.0, 15.18], [-3.52, 5.99, 15.18], [-1.76, 5.99, 17.06], [-3.52, 0.0, 17.23], [-1.76, 5.99, 19.52], [0.0, 3.99, 19.69], [-1.76, 5.99, 21.57], [-1.76, 0.0, 21.57], [-3.52, 0.0, 23.45], [-1.76, 5.99, 23.62], [-3.52, 3.94, 25.9], [-1.75, 5.98, 26.05], [-3.59, 3.99, 28.01], [-3.52, 5.99, 27.87], [-1.73, 5.84, 29.66], [-7.02, -0.01, 29.92], [-5.28, -2.0, 6.76], [-3.52, 3.99, 6.9], [-5.28, -2.0, 8.8], [-5.28, -0.0, 8.72], [-0.0, 3.99, 10.67], [-5.28, -2.0, 10.85], [-7.04, 0.0, 13.13], [-5.28, -2.0, 13.3], [-7.04, 0.0, 15.18], [-7.04, -2.0, 15.18], [-5.28, -2.0, 17.06], [-7.04, 0.0, 17.23], [-5.28, -2.0, 19.52], [-3.52, 3.99, 19.69], [-5.28, -2.0, 21.57], [-5.28, 0.0, 21.57], [-7.04, 0.0, 23.45], [-5.28, -2.0, 23.62], [0.0, -0.0, 25.91], [-5.28, -1.99, 26.05], [0.01, 0.0, 27.97], [-0.09, 2.0, 27.98], [-5.3, -1.88, 29.67], [-3.7, 4.27, 30.39], [-5.28, 2.0, 6.76], [-3.52, -0.0, 6.9], [-5.28, 1.99, 8.8], [-5.28, 3.99, 8.72], [-0.0, -0.0, 10.67], [-5.28, 1.99, 10.85], [-7.04, 3.99, 13.13], [-5.28, 2.0, 13.3], [-7.04, 3.99, 15.18], [-7.04, 2.0, 15.18], [-5.28, 2.0, 17.06], [-7.04, 3.99, 17.23], [-5.28, 2.0, 19.52], [-3.52, 0.0, 19.69], [-5.28, 2.0, 21.57], [-5.28, 3.99, 21.57], [-7.04, 3.99, 23.45], [-5.28, 2.0, 23.62], [0.01, 4.0, 25.84], [-5.24, 1.99, 26.09], [0.01, 3.99, 27.88], [-6.94, 1.99, 27.99], [-5.32, 1.9, 29.85], [-3.25, -0.23, 30.34], [-6.59, 2.19, 41.33], [-6.93, 3.9, 40.53], [-6.27, 0.49, 39.91], [-6.94, 3.94, 38.69], [-6.28, 0.54, 37.99], [-6.62, 2.26, 37.32], [-6.27, 0.57, 36.09], [-6.66, 2.32, 35.4], [-6.99, 3.98, 34.7], [-6.71, 2.43, 33.45], [-5.02, 1.73, 33.07], [-6.25, 0.63, 32.17], [-5.58, -2.95, 41.33], [-5.92, -1.23, 40.53], [-5.26, 3.35, 39.91], [-5.93, -1.19, 38.69], [-5.27, 3.39, 37.99], [-5.61, -2.87, 37.32], [-5.3, 3.42, 36.07], [-5.64, -2.9, 35.3], [-5.94, -1.15, 34.75], [-5.62, -2.96, 33.26], [-3.86, 4.48, 32.24], [-5.28, 3.18, 31.97], [-0.56, 3.33, 41.33], [-0.9, 5.04, 40.53], [-0.23, 1.63, 39.91], [-0.91, 5.08, 38.69], [-0.24, 1.68, 37.99], [-0.59, 3.41, 37.32], [-0.25, 1.67, 36.06], [-0.57, 3.42, 35.45], [-0.96, 5.15, 34.74], [-0.58, 3.42, 33.56], [-5.94, -1.12, 32.93], [-0.34, 1.92, 32.03], [-2.57, 5.61, 41.33], [-2.91, -0.66, 40.53], [-2.25, 3.92, 39.91], [-2.92, -0.62, 38.69], [-2.26, 3.96, 37.99], [-2.6, 5.69, 37.32], [-2.25, 4.01, 36.08], [-2.66, 5.7, 35.32], [-2.96, -0.59, 34.67], [-2.69, 5.73, 33.26], [-0.94, 5.15, 32.91], [-2.02, 3.84, 32.04], [-1.56, 0.47, 41.33], [-1.9, 2.19, 40.53], [-1.24, 6.77, 39.91], [-1.91, 2.23, 38.69], [-1.25, 6.81, 37.99], [-1.59, 0.55, 37.32], [-1.3, 6.8, 36.06], [-1.61, 0.51, 35.34], [-1.94, 2.27, 34.85], [-1.61, 0.44, 33.29], [-7.0, 4.02, 32.14], [-1.31, 6.66, 31.89], [-3.57, 2.76, 41.33], [-3.91, 4.47, 40.53], [-3.25, 1.06, 39.91], [-3.92, 4.51, 38.69], [-3.26, 1.11, 37.99], [-3.6, 2.83, 37.32], [-3.26, 1.14, 36.08], [-3.62, 2.91, 35.42], [-3.98, 4.57, 34.65], [-3.63, 2.94, 33.49], [-1.93, 2.24, 33.06], [-3.39, 1.5, 32.04], [-4.58, -0.1, 41.33], [-4.92, 1.62, 40.53], [-4.26, -1.79, 39.91], [-4.93, 1.66, 38.69], [-4.27, -1.74, 37.99], [-4.61, -0.02, 37.32], [-4.3, -1.75, 36.05], [-4.57, -0.02, 35.4], [-4.96, 1.73, 34.86], [-4.53, -0.03, 33.45], [-3.04, -0.42, 32.18], [-4.48, -1.7, 31.94]], "largest_force_eV_per_A": 0.033}, "notes_on_the_results": {"warnings": ["The Fermi level has reached r²SCAN's own conduction band, whose carriers hold it back, so the barriers are less sure. The edges are read just behind the relaxed atoms."]}, "run_times": ["structure search with the learned potential PET-MAD and D3 (180 atoms): 343 s on 16 vCPUs (AMD EPYC).", "r²SCAN+rVV10 potentials and edges of a bulk crystal in our DFT code (6 atoms): 5 s on 16 vCPUs (AMD EPYC).", "HSE06 band edges of a bulk crystal in our DFT code (6 atoms): 12 s on 16 vCPUs (AMD EPYC).", "r²SCAN+rVV10 relaxation of a slab in our DFT code, 3 runs (84 to 180 atoms): 31 to 268 s each on 16 vCPUs (AMD EPYC, Intel Xeon).", "r²SCAN+rVV10 single point of a slab in our DFT code (180 atoms): 675 s on 60 vCPUs (Intel Xeon).", "r²SCAN+rVV10 single point of a slab in our DFT code, 2 runs (84 to 96 atoms): 112 to 350 s each on 16 vCPUs (Intel Xeon)."]}